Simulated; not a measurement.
{"formula": "Ra3MgTaNbO9", "space_group": "P3m1", "property": "effective masses", "method": {"name": "r²SCAN without spin–orbit coupling or phonons, as the bare bands' conductivity masses, averaged over each edge's carriers at 300 K", "program": "The DFT code and BoltzTraP2 26.3.1", "known_error": "In our tests against HSE06 with spin–orbit coupling, r²SCAN's mean masses were 8% off for the electrons of 12 semiconductors and 13% off for the holes of nine, which were mostly too light."}, "notes": ["A carrier's mass is the harmonic mean over directions.", "The distance to the next band is the least at one k-point, among the states within 0.1 eV of the edge.", "Spin–orbit coupling on its heavy atoms can change the masses markedly.", "The remaining notes are on the crystal's structure and ground state.", "Nearly all the compounds of Ra from which the hull is built are copies of like elements' compounds, so a missing competing phase is likelier than usual.", "In a wide-gap oxide of Ti, V, Nb, Ta, Mo or W, the gap in r²SCAN is typically 0 to 15% below the measured edge of absorption, by our tests."], "caution": "Some of these results are doubtful; see the notes after them.", "structure": {"cell": {"a": 5.866, "c": 7.201}, "sites": [["Ra", "1a", 0, 0, 0], ["Ra", "1b", "1/3", "2/3", 0.3355], ["Ra", "1c", "2/3", "1/3", 0.6672], ["Mg", "1a", 0, 0, 0.5039], ["Ta", "1b", "1/3", "2/3", 0.8249], ["Nb", "1c", "2/3", "1/3", 0.1785], ["O", "3d", 0.1736, 0.8264, 0.6767], ["O", "3d", 0.499, 0.501, 0.9993], ["O", "3d", 0.8262, 0.1738, 0.3228]], "relaxed_in": "r²SCAN", "starting_structure": "a guess, made by putting other elements into another crystal's structure, with its cell estimated from like compounds, by learned potentials and a fit to DFT's volumes"}, "values": {"electron_mass_mₑ": 1.2, "electron_masses_by_direction_mₑ": {"in the ab plane": 1.1, "along c": 1.8}, "electron_density_of_states_mass_mₑ": 1.3, "effective_density_of_conduction_states_at_300_K_per_cm3": 3.5e+19, "conduction_bottom_at": "Γ", "distance_to_the_next_conduction_band_eV": 0.11, "hole_mass_mₑ": 2.6, "hole_masses_by_direction_mₑ": {"in the ab plane": 2.5, "along c": 2.8}, "hole_density_of_states_mass_mₑ": 10, "effective_density_of_valence_states_at_300_K_per_cm3": 7.9e+20, "valence_top_at": "A", "distance_to_the_next_valence_band_eV": 0.0}, "ground_state": {"method": "r²SCAN", "program": "dft", "energy_above_hull_meV_per_atom": 0, "magnetic_order": "none"}, "notes_on_the_results": {"notes": ["Two bands meet at the valence top, to within 5 meV.", "With spin–orbit coupling the valence top is at Γ, so the holes' masses may differ from these."]}, "run_times": {"this_property": ["r²SCAN single point with band energies (15 atoms, 4×4×4 k-mesh, bands at 38 k-points): 28 s on 4 vCPUs (Intel Xeon).", "r²SCAN single point with band energies, 4 runs (15 atoms, 4×4×4 k-mesh): from 47 s (bands at 233 k-points) to 77 s (bands at 320 k-points) on 16 vCPUs (Intel Xeon), summing to 4.1 min.", "BoltzTraP2, band interpolation and Boltzmann transport (15 atoms, 10 bands, 491 irreducible k-points): 9 s on 4 vCPUs (AMD EPYC).", "Together these used 68 vCPU-minutes."]}}